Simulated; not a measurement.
{"property": "energy of slip along a plane", "host": "BN", "host_structure": "zinc-blende", "slip": "slip by 1/2[1 -1 0] on (1 1 1), in the shuffle set", "condition": "+3% of normal strain", "series": ["The slip by 1/2[1 -1 0] on (1 1 1), in the shuffle set in zinc-blende BN, by normal strain"], "definition": "It's the generalised stacking-fault energy: the excess over the perfect crystal, for each unit of area, as the crystal above a plane slips on that below. Its highest value is the unstable fault energy, and isn't a dislocation's Peierls barrier. On the straight path the atoms and the cell relax only along the normal. Its second half mirrors its first. On the free path they also relax sideways, at right angles to the vector. No atom relaxes along the vector, and the plane keeps its smallest cell, so a lower route may exist. The strain lies along the normal, with the plane's lattice held. Every functional's energy is at r²SCAN's constant normal stress, and counts the work done against that, which is most of the strain's effect, so their agreement on it says little.", "method": "r²SCAN, with plane waves and PAW, in a leaning periodic cell of 20 atoms with no vacuum, and one slip plane in its 21 Å. The learned potential PET-MAD mapped 99 shifts, up to 0.9 Å to either side of the straight path, in the unstrained neutral crystal. Its lowest route gave the free path's starts. The plane waves faded out smoothly about a cutoff of 510 eV, with Gaussian smearing of 0.05 eV, and energies are taken to zero width. It was relaxed on 11×11×1 k-points, and its energy is on 18×18×1. The DFT code's search for lower electronic states ran on each final structure, and included magnetic ones. HSE06, PBEsol and LDA repeated the highest points as single points on r²SCAN's structures, at 480, 480 and 480 eV. The structures were scaled by 0.999 for PBEsol and 0.992 for LDA, which brings the pure host to that functional's own volume. HSE06 took the coarser mesh, and its energies add r²SCAN's change from that to the finer one. There is no spin–orbit coupling, and no vibration or temperature. Neighbours are listed out to 1.91 Å, or to 1.22 times the nearest one's distance if that is more.", "known_errors": "The energy of slip hasn't been checked against measurements. Cells half as long again moved six curves' tops by 0.3% on average. A search on a wider grid, with about four times the points, found no lower unbroken path for any of 20 curves drawn at random. The effect of strain or of carriers hasn't been checked against measurements.", "doubts": ["Some of these results are doubtful; see the notes after them."], "geometry_r2SCAN": {"vector_in_the_printed_cells_ang": [1.276, -2.21, 0.0], "its_length_ang": 2.552, "gap_between_the_atomic_planes_ang": 1.613}, "straight_path": {"highest_energy_mJ_per_m2": {"r2SCAN": 6402, "HSE06": 6861, "PBEsol": 6155, "LDA": 6458}, "agreement": "The methods agree on the sign. They span 706, or 11% of their mean size.", "its_share_of_the_vector": 0.5, "steepest_slope_r2SCAN_GPa": 83.39, "curve_r2SCAN": {"share_of_the_vector": [0.1, 0.2, 0.3, 0.4, 0.5], "energy_mJ_per_m2": [574, 2171, 4254, 5858, 6402], "restoring_stress_GPa": [44.28, 77.59, 78.51, 43.25, 0.0], "expansion_along_the_normal_ang": [0.02, 0.08, 0.22, 0.45, 0.59], "gap_on_the_mesh_eV": [4.74, 4.12, 2.82, 1.47, 1.35], "shortest_distance_across_the_plane_ang": ["B–N 1.64", "B–N 1.74", "B–N 1.94", "B–N 2.23", "B–N 2.46"]}, "at_the_highest_point_r2SCAN": {"on_the_coarser_mesh_mJ_per_m2": 6402, "nearest_inequivalent_atoms": [{"element": "B", "height_ang": -3.21, "neighbours_ang": "3 N at 1.558, 1 N at 1.680", "bader_charge_e": 2.23}, {"element": "N", "height_ang": -1.53, "neighbours_ang": "3 B at 1.548, 1 B at 1.680", "bader_charge_e": -2.31}, {"element": "B", "height_ang": -1.05, "neighbours_ang": "3 N at 1.548", "bader_charge_e": 2.13}, {"element": "N", "height_ang": 1.05, "neighbours_ang": "3 B at 1.546", "bader_charge_e": -2.08}, {"element": "B", "height_ang": 1.52, "neighbours_ang": "3 N at 1.546, 1 N at 1.686", "bader_charge_e": 2.25}, {"element": "N", "height_ang": 3.2, "neighbours_ang": "3 B at 1.558, 1 B at 1.686", "bader_charge_e": -2.22}], "cell_ang": [[2.552, 0.0, 0.0], [1.276, 2.21, 0.0], [-0.638, -0.368, 22.052]], "atoms_ang": ["N 1.276 0.737 0.533", "B 2.552 1.474 1.043", "N 2.552 1.474 2.695", "B 0.000 0.000 3.205", "N 0.000 0.000 4.857", "B 1.276 0.737 5.367", "N 1.276 0.737 7.020", "B 2.552 1.474 7.527", "N 2.552 1.474 9.207", "B 0.000 0.000 9.682", "N 1.914 1.105 11.787", "B 3.191 1.842 12.253", "N 3.191 1.842 13.939", "B 0.638 0.368 14.445", "N 0.638 0.368 16.099", "B 1.914 1.105 16.609", "N 1.914 1.105 18.261", "B 3.191 1.842 18.771", "N 3.191 1.842 20.423", "B 0.638 0.368 20.933"]}}, "free_path": {"highest_energy_mJ_per_m2": {"r2SCAN": 6067, "HSE06": 6479, "PBEsol": 5797, "LDA": 6070}, "agreement": "The methods agree on the sign. They span 682, or 11% of their mean size.", "its_share_of_the_vector": 0.5, "curve_r2SCAN": {"share_of_the_vector": [0.1, 0.2, 0.3, 0.4, 0.5, 0.6, 0.7, 0.8, 0.9], "energy_mJ_per_m2": [572, 2146, 4161, 5639, 6067, 5639, 4161, 2146, 572], "restoring_stress_GPa": [43.98, 75.87, 75.0, 36.89, 0.0, -36.89, -75.0, -75.87, -43.98], "expansion_along_the_normal_ang": [0.02, 0.07, 0.2, 0.4, 0.51, 0.4, 0.2, 0.07, 0.02], "move_to_the_side_ang": [-0.02, -0.07, -0.15, -0.28, -0.4, -0.28, -0.15, -0.07, -0.02], "gap_on_the_mesh_eV": [4.73, 4.08, 2.78, 1.68, 1.62, 1.68, 2.78, 4.08, 4.73], "shortest_distance_across_the_plane_ang": ["B–N 1.64", "B–N 1.74", "B–N 1.93", "B–N 2.21", "B–N 2.44", "B–N 2.21", "B–N 1.93", "B–N 1.74", "B–N 1.64"]}, "at_the_highest_point_r2SCAN": {"on_the_coarser_mesh_mJ_per_m2": 6067, "nearest_inequivalent_atoms": [{"element": "B", "height_ang": -3.17, "neighbours_ang": "3 N at 1.559, 1 N at 1.674", "bader_charge_e": 2.24}, {"element": "N", "height_ang": -1.49, "neighbours_ang": "1 B at 1.530, 2 B at 1.556, 1 B at 1.674", "bader_charge_e": -2.32}, {"element": "B", "height_ang": -1.02, "neighbours_ang": "1 N at 1.530, 2 N at 1.556", "bader_charge_e": 2.14}, {"element": "N", "height_ang": 1.02, "neighbours_ang": "1 B at 1.541, 2 B at 1.553", "bader_charge_e": -2.08}, {"element": "B", "height_ang": 1.5, "neighbours_ang": "1 N at 1.541, 2 N at 1.553, 1 N at 1.676", "bader_charge_e": 2.25}, {"element": "N", "height_ang": 3.18, "neighbours_ang": "3 B at 1.559, 1 B at 1.676", "bader_charge_e": -2.23}], "cell_ang": [[2.552, 0.0, 0.0], [1.276, 2.21, 0.0], [-0.986, -0.569, 21.976]], "atoms_ang": ["N 1.374 0.794 0.571", "B 2.651 1.530 1.082", "N 2.650 1.530 2.731", "B 0.098 0.057 3.243", "N 0.098 0.057 4.892", "B 1.374 0.793 5.403", "N 1.374 0.793 7.054", "B 2.651 1.530 7.563", "N 2.635 1.521 9.236", "B 0.067 0.038 9.708", "N 1.670 0.964 11.754", "B 2.939 1.697 12.231", "N 2.942 1.698 13.906", "B 0.389 0.224 14.415", "N 0.389 0.224 16.066", "B 1.665 0.961 16.577", "N 1.664 0.961 18.226", "B 2.941 1.698 18.738", "N 2.941 1.698 20.386", "B 0.388 0.224 20.898"]}}, "perfect_crystal_r2SCAN": {"space_group": "F-43m (216)", "unstrained_cell_to_which_the_indices_refer": {"a_ang": 3.61, "b_ang": 3.61, "c_ang": 3.61, "alpha": 90.0, "beta": 90.0, "gamma": 90.0}, "bulk_modulus_at_fixed_shape_and_sites_GPa": 391, "unstrained_gap_eV": 5.0, "stress_xx_yy_zz_GPa_tension_positive": [2.1, 2.1, 27.2], "atoms": [{"element": "N", "neighbours_ang": "3 B at 1.567, 1 B at 1.613", "bader_charge_e": -2.25}, {"element": "B", "neighbours_ang": "3 N at 1.567, 1 N at 1.613", "bader_charge_e": 2.25}]}, "notes_on_the_results": {"doubts": ["Bonds far from the fault changed by up to 0.04 Å (2%), so the crystal is soft or unstable, and the energy depends on the cell's height."]}, "run_times": ["r²SCAN relaxation of the perfect crystal, in the DFT code (2 atoms): 6 s on 8 vCPUs (AMD EPYC).", "a search of paths of slip on the learned potential PET-MAD (12 atoms): 26 s on 16 vCPUs (AMD EPYC).", "r²SCAN single points of the perfect crystal, in the DFT code (20 atoms): 56 s on 8 vCPUs (Intel Xeon).", "r²SCAN relaxations and single points along a slip, in the DFT code, 3 runs (20 atoms): 83 to 297 s each on 16 vCPUs (AMD EPYC, Intel Xeon).", "HSE06 single points on r²SCAN's structures, in the DFT code (20 atoms): 190 s on 16 vCPUs (Intel Xeon).", "PBEsol search for the perfect crystal's volume, in the DFT code (2 atoms): 4 s on 8 vCPUs (AMD EPYC).", "PBEsol single points on r²SCAN's structures, in the DFT code (20 atoms): 58 s on 16 vCPUs (Intel Xeon).", "LDA search for the perfect crystal's volume, in the DFT code (2 atoms): 3 s on 8 vCPUs (AMD EPYC).", "LDA single points on r²SCAN's structures, in the DFT code (20 atoms): 57 s on 16 vCPUs (Intel Xeon)."]}